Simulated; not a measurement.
{"property": "how strain changes a point defect's energies", "host": "β-Ga2O3", "formula": "Ga2O3", "defect": "Be on a site of Ga paired with Ge on a site of Ga", "symbol": "Be_Ga–Ge_Ga", "method": "Plane-wave PAW DFT, in a supercell of 170 sites with one k-point away from Γ, Gaussian smearing of 0.01 eV and no symmetry, at 0 K and without vibrations, dispersion or spin–orbit coupling. Each charge starts from its own lowest site, structure and spin, which a search of many sites, rebonded shapes and random moves had found in r²SCAN and HSE06, without strain and with an older build. HSE06 relaxed the atoms to 0.005 eV/Å without strain, and to 0.01 at each strain of the series. DD-r²SCAN and r²SCAN each moved the atoms again, without strain. Each method has its own lattice and elastic constants, and its cutoff's middle is 510 eV in HSE06, 570 eV in DD-r²SCAN and 570 eV in r²SCAN. DD-r²SCAN is a dielectric-dependent global hybrid on r²SCAN, whose 26.5% of exact exchange is the inverse of r²SCAN's optical permittivity. G₀W₀ gives only the slope of the host's gap, on r²SCAN's orbitals and lattice and among 4×2×2 k-points, and warned that its gap or screening isn't converged. Each relaxed cell was searched for lower electronic states, with an open shell's net spin held. A strained one starts from the unstrained structure and magnetic order, so another form may come lower under strain. Dipoles come from the stress less the perfect supercell's, averaged over the defect's own symmetry. Charged formation energies have Kumagai and Oba's correction, with r²SCAN's static permittivity and its slope in the strain. Their dipoles take the band edge's own slope, in place of the program's estimated offset.", "known_error": "Against measurements, and as a share of their mean size, HSE06 missed the volumes of 12 dopants in Si, Ge, GaAs and diamond by 20% on average, the pressure shifts of 16 levels in Si, Ge, GaAs and InP by 19%, and the traceless dipoles of 6 defects in Si and diamond by 26%, with every clear sign right. Most of those levels' shifts are largely the band's own. No other host was checked, and so no oxide or nitride.", "definitions": "Strain and stress are positive in tension. The conventional cell's a lies along x and its b in the plane of x and y, and tensors are listed as xx, yy, zz, yz, xz and xy. The elastic dipole is minus the formation energy's slope in the strain, with the atoms' chemical potentials fixed. The relaxation volume is that energy's slope in the pressure, where 1 Å³ is 6.24 meV/GPa. It's the crystal's change of volume at a fixed number of sites. An atom's listed neighbours are only its nearest, and may leave out bonds that are over about a tenth longer. A charged defect's values depend on where its electrons go, and have the Fermi level tied to the valence band's top unless they name the conduction band. Where a strain splits either edge, dipoles and slopes take its mean, while the series takes the highest valence state and the lowest conduction one. Under biaxial strain the crystal is a film on the named plane with a free face, and under uniaxial stress a bar along the named direction with free sides, both by linear elasticity. The values hold only for the printed form and its copies under the host's symmetry. Any form on an unlike site or along an unlike bond wasn't strained, though it can lie close in energy and have slopes of the other sign.", "notes": ["All the methods share a supercell and k-point that needn't have the host's symmetry. Where an unpaired electron has nearly equal orbitals to choose from, that can pick one or turn the dipole."], "host_crystal": {"space_group": "C2/m", "a_b_c_Å": {"HSE06": [12.279, 3.042, 5.808], "DD-r²SCAN": [12.163, 3.017, 5.77], "r²SCAN": [12.256, 3.04, 5.809]}, "β_in_HSE06_degrees": 103.8, "volume_per_atom_Å3": {"HSE06": 10.53, "DD-r²SCAN": 10.28, "r²SCAN": 10.51}, "bulk_modulus_GPa": {"HSE06": 181, "DD-r²SCAN": 197, "r²SCAN": 181}, "elastic_constants_in_HSE06_GPa": {"C11": 246, "C12": 127, "C13": 135, "C15": -19, "C22": 357, "C23": 81, "C25": 14, "C33": 358, "C35": 8, "C44": 52, "C46": 18, "C55": 76, "C66": 99}, "band_gap_eV": {"HSE06": 4.19, "DD-r²SCAN": 5.74, "r²SCAN": 3.02}, "gap_under_pressure_meV_per_GPa": {"HSE06": 46.3, "DD-r²SCAN": 44.7, "r²SCAN": 45.0, "G₀W₀": 53.8}, "dipole_to_add_per_unit_charge_for_the_conduction_band_in_HSE06_eV": [8.4, 7.8, 9.0, 0.0, -0.6, 0.0]}, "states": [{"charge": 1, "net_spin_μB": 1, "structure_in_HSE06": {"point_group_within_0.04_Å": "1", "in_words": "One Be has 3 O at 1.60 to 1.67 Å and 1 O at 1.91 Å, and lies 0.27 Å from a site of Ga, which in the perfect crystal has 4 neighbours at a mean 1.84 Å. One Ge has 4 O at 1.76 to 1.78 Å, and lies on a site of Ga, which in the perfect crystal has 4 neighbours at a mean 1.84 Å. The largest moments, in μB, are 0.86 on O.", "nearest_atoms_Å": ["Be 0.01 1.46 0.14", "Ge -0.01 -1.46 -0.14", "O 0.90 2.79 0.17", "O -1.28 1.45 1.14", "O 0.87 0.03 0.15", "O -0.46 -1.55 -1.84", "O -1.31 -1.55 1.08", "O 0.90 -2.97 0.14", "O -0.39 1.46 -1.73"]}, "Bader_charges_and_volumes_in_HSE06": "Be +1.76 e and 1.5 Å³; Ge +2.51 e and 7.5 Å³; the perfect host's Ga +2.01 e and 7.7 Å³; the perfect host's O -1.34 e and 12.4 Å³", "elastic_dipole_eV": {"HSE06": [-8.3, -11.0, -7.0, -0.4, 1.9, -0.3], "DD-r²SCAN": [-8.7, -11.1, -7.3, -0.4, 2.2, -0.4], "r²SCAN": [-8.6, -11.0, -8.9, -0.6, 1.5, -0.4]}, "relaxation_volume_Å3": {"HSE06": -7.7, "DD-r²SCAN": -7.3, "r²SCAN": -8.2}, "relaxation_volume_with_the_Fermi_level_at_the_conduction_band_Å3": {"HSE06": -0.3, "DD-r²SCAN": -0.1, "r²SCAN": -1.0}, "slopes_of_the_formation_energy": {"meV_per_%_of_biaxial_strain": {"(0 0 1)": {"HSE06": 148, "DD-r²SCAN": 149, "r²SCAN": 138}}, "meV_per_%_of_strain_under_uniaxial_stress": {"[1 0 0]": {"HSE06": 22, "DD-r²SCAN": 23, "r²SCAN": 19}}}}, {"charge": 0, "net_spin_μB": 0, "structure_in_HSE06": {"point_group_within_0.1_Å": "1", "in_words": "One Be has 4 O at 1.64 to 1.79 Å, and lies on a site of Ga, which in the perfect crystal has 4 neighbours at a mean 1.84 Å. One Ge has 4 O at 1.75 to 1.78 Å, and lies on a site of Ga, which in the perfect crystal has 4 neighbours at a mean 1.84 Å.", "nearest_atoms_Å": ["Be 0.00 1.48 -0.01", "Ge 0.00 -1.48 0.01", "O 0.91 2.81 0.29", "O -0.42 1.45 -1.61", "O 0.88 0.01 0.27", "O -0.47 -1.57 -1.69", "O -1.31 -1.56 1.21", "O 0.91 -2.98 0.28", "O -1.29 1.45 1.23"]}, "Bader_charges_and_volumes_in_HSE06": "Be +1.76 e and 1.5 Å³; Ge +2.51 e and 7.5 Å³", "elastic_dipole_eV": {"HSE06": [-8.2, -11.4, -11.3, -0.4, 1.0, -0.3], "DD-r²SCAN": [-8.7, -11.8, -12.0, -0.4, 1.1, -0.4], "r²SCAN": [-8.1, -11.0, -11.2, -0.3, 1.0, -0.3]}, "relaxation_volume_Å3": {"HSE06": -8.8, "DD-r²SCAN": -8.5, "r²SCAN": -8.6}, "slopes_of_the_formation_energy": {"meV_per_%_of_biaxial_strain": {"(0 0 1)": {"HSE06": 127, "DD-r²SCAN": 128, "r²SCAN": 119}}, "meV_per_%_of_strain_under_uniaxial_stress": {"[1 0 0]": {"HSE06": 9, "DD-r²SCAN": 10, "r²SCAN": 8}}}}], "levels": [{"transition": "(+1/0)", "above_the_valence_band_eV": {"HSE06": 0.86, "DD-r²SCAN": 1.65, "r²SCAN": 0.06}, "growth_of_its_distance_from_the_valence_band_meV_per_GPa": {"HSE06": -7, "DD-r²SCAN": -8, "r²SCAN": -2}, "growth_of_its_distance_from_the_conduction_band_meV_per_GPa": {"HSE06": 53, "DD-r²SCAN": 52, "r²SCAN": 47}}], "agreement_of_the_methods": "Each of the defect's volumes and slopes has 3 methods. Of the 9 that aren't close to zero, they agree on every sign, and their range is a median 12% of the largest size. They agree on the order of the charges' volumes.", "series_in_HSE06": {"hydrostatic_pressure": {"volume_change_%": [-1.5, 0.0, 1.5], "pressure_GPa": [2.8, 0.0, -2.63], "band_gap_eV": [4.316, 4.19, 4.065], "charge_+1": {"change_in_formation_energy_meV": [-133, 0, 124], "the_same_at_the_conduction_band_meV": [-7, 0, -1], "mean_distance_from_Be_to_its_3_nearest_O_Å": [1.629, 1.635, 1.637], "mean_distance_from_Ge_to_its_4_nearest_O_Å": [1.763, 1.768, 1.773]}, "charge_0": {"change_in_formation_energy_meV": [-154, 0, 145], "mean_distance_from_Be_to_its_4_nearest_O_Å": [1.695, 1.706, 1.717], "mean_distance_from_Ge_to_its_4_nearest_O_Å": [1.761, 1.766, 1.771]}, "(+1/0)_above_the_valence_band_eV": [0.836, 0.856, 0.877]}, "biaxial_strain_on_(0 0 1)": {"strain_%": [-2.0, -1.0, 0.0, 1.0, 2.0], "stress_GPa": [-7.17, -3.62, 0.0, 3.62, 7.17], "volume_change_per_unit_strain": 1.39, "band_gap_eV": [4.386, 4.293, 4.19, 4.038, 3.861], "rise_of_the_valence_top_beyond_its_mean_slope_meV": [-2, -1, 0, 41, 98], "charge_+1": {"change_in_formation_energy_meV": [-301, -150, 0, 183, 371], "the_same_at_the_conduction_band_meV": [-105, -47, 0, 31, 42], "mean_distance_from_Be_to_its_3_nearest_O_Å": [1.601, 1.617, 1.635, 1.652, 1.669], "mean_distance_from_Ge_to_its_4_nearest_O_Å": [1.761, 1.764, 1.768, 1.772, 1.776]}, "charge_0": {"change_in_formation_energy_meV": [-257, -128, 0, 124, 238], "mean_distance_from_Be_to_its_4_nearest_O_Å": [1.689, 1.697, 1.706, 1.715, 1.725], "mean_distance_from_Ge_to_its_4_nearest_O_Å": [1.758, 1.762, 1.766, 1.77, 1.774]}, "(+1/0)_above_the_valence_band_eV": [0.9, 0.877, 0.856, 0.796, 0.723]}, "uniaxial_stress_along_[1 0 0]": {"strain_%": [-1.0, 0.0, 1.0], "stress_GPa": [-1.6, 0.0, 1.59], "volume_change_per_unit_strain": 0.39, "band_gap_eV": [4.221, 4.19, 4.157], "charge_+1": {"change_in_formation_energy_meV": [-23, 0, 23], "the_same_at_the_conduction_band_meV": [8, 0, -10], "mean_distance_from_Be_to_its_3_nearest_O_Å": [1.633, 1.635, 1.636], "mean_distance_from_Ge_to_its_4_nearest_O_Å": [1.768, 1.768, 1.769]}, "charge_0": {"change_in_formation_energy_meV": [-10, 0, 8], "mean_distance_from_Be_to_its_4_nearest_O_Å": [1.704, 1.706, 1.708], "mean_distance_from_Ge_to_its_4_nearest_O_Å": [1.765, 1.766, 1.767]}, "(+1/0)_above_the_valence_band_eV": [0.869, 0.856, 0.841]}}, "run_times": ["HSE06 relaxation and search for lower states of the perfect supercell, in the DFT code (170 atoms): 29 s on one H200.", "HSE06 relaxation and search for lower states, in the DFT code, 2 runs (170 atoms): 33 to 47 s each on one H100.", "HSE06 relaxations and searches for lower states under strain of the perfect supercell, in the DFT code, 2 runs (170 atoms): 53 to 57 s each on one H200.", "HSE06 relaxations and searches for lower states under strain of the perfect supercell, in the DFT code (170 atoms): 91 s on one H100.", "HSE06 relaxations and searches for lower states under strain, in the DFT code, 2 runs (170 atoms): 261 to 293 s each on one H100.", "DD-r²SCAN relaxation and search for lower states of the perfect supercell, in the DFT code (170 atoms): 42 s on one H200.", "DD-r²SCAN relaxation and search for lower states, in the DFT code, 2 runs (170 atoms): 41 to 52 s each on one H100.", "r²SCAN relaxation and search for lower states of the perfect supercell, in the DFT code (170 atoms): 139 s on 8 vCPUs (AMD EPYC).", "r²SCAN relaxation and search for lower states, in the DFT code, 2 runs (170 atoms): 273 to 425 s each on 8 vCPUs (AMD EPYC 9755)."]}